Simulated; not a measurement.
{"material": "F-43m ThNiSn(110) on F-43m ScAuSn(110)", "family": "junctions of semiconductors and insulators", "design": {"substrate": "ScAuSn", "film": "ThNiSn", "fit": 1}, "method": "One abrupt interface between two stoichiometric slabs in vacuum, at 0 K, with the film strained to the substrate. Indices are on the axes of each space group's standard setting. Each crystal was relaxed beforehand in r²SCAN+rVV10 in VASP. The learned potential PET-MAD ranked its faces and endings, and with D3 chose the arrangement, and but for magnetic metals and some other magnets set the film's thinning and inner displacements and each slab's far face, which DFT holds as they are. r²SCAN+rVV10 in our DFT code (PAW, 480 eV, dipole correction) relaxed up to 6 Å on each side of the interface, and the same atoms of each slab alone, for up to three pairs of endings. The values are those of the pair with the highest work of separation less the cost of its two cuts, which is the potential's less what the bare slabs gain in DFT. Band edges are those of the unstrained bulk crystals in HSE06, plus any spin–orbit shift from r²SCAN in VASP, lined up by the atoms' potentials in each slab's middle, and followed to the interface along any field there.", "check_against_measurements": {"summary": "The valence offsets were compared with published measurements on 103 pairs, whatever face was measured, and the conduction offsets on 40, many of them derived from measured gaps. They were 0.91 and 0.93 eV off (root mean square). Half of the valence offsets were within 0.38 eV, but 19 missed by over 1 eV, and the worst by 3.9 eV. Sorted afterwards, those with a face that is said to be made neutral by a partly filled plane, or with a warning of a field, did no better than predicting no change, and those with a gap of over 6 eV were about 1.2 eV off. The work and the dipole are unchecked. About a fifth of the library was added after this comparison: most of its magnets, ordered alloys and semimetals, every crystal of over 24 atoms, and those with Pr, Nd or a noble gas.", "properties": {"valence offset": {"bar": "missed, with a mean error in a change of 0.92 eV, against a bar of 0.35 and 1.76 for predicting no change", "least_change_taken_as_resolved": "0.95 eV"}, "conduction offset": {"bar": "missed, with a mean error in a change of 0.70 eV, against a bar of 0.35 and 1.42 for predicting no change", "least_change_taken_as_resolved": "0.95 eV"}}}, "known_limit": "Our DFT code often warns that a k-mesh, which is shifted off Γ, lacks the crystal's symmetry. For 107 bulk crystals with that warning, the HSE06 gaps were within 0.1 eV of VASP's. Its effect on the slabs is untested.", "warnings": ["Nothing tests how far the two crystals would react in time, or whether this interface could be grown. Other faces, endings or oxygen contents can give very different values."], "caution": "Some of these results are doubtful; see the notes after them.", "substrate": {"formula": "ScAuSn", "space_group": "F-43m", "lattice_lengths_A": [6.45, 6.45, 6.45], "face": "(110)", "cells_in_the_ending": 1, "outer_planes_before_relaxing": "ScAuSn, ScAuSn at 2.3 Å", "on_the_relaxed_bare_face": "each element's outermost atom lies at a depth of 0.0 Å for Sn, 0.3 Å for Sc and 0.3 Å for Au", "hse06_gap_eV": 0.16, "r2scan_rvv10_gap_without_spin_orbit_coupling_eV": 0.22, "spin_orbit_coupling_included": true, "bare_ionisation_energy_eV": 4.16, "bare_electron_affinity_eV": 4.01}, "film": {"formula": "ThNiSn", "space_group": "F-43m", "lattice_lengths_A": [6.542, 6.542, 6.542], "face": "(110)", "cells_in_the_ending": 1, "outer_planes_before_relaxing": "ThNiSn, ThNiSn at 2.3 Å", "on_the_relaxed_bare_face": "each element's outermost atom lies at a depth of 0.0 Å for Sn, 0.1 Å for Th and 0.3 Å for Ni", "note": "The lattice lengths are the unstrained crystal's, and the bare levels the strained film's.", "hse06_gap_eV": 0.23, "r2scan_rvv10_gap_without_spin_orbit_coupling_eV": 0.43, "spin_orbit_coupling_included": true, "bare_ionisation_energy_eV": 3.68, "bare_electron_affinity_eV": 3.45}, "fit": "1 cell of ThNiSn(110) on 1 of ScAuSn(110), with [1-10] along [1-10], in 29.4 Å² and 60 atoms; the film is strained by −1.4% and −1.4% in the plane and +1.3% along its normal", "values": {"valence_offset_eV": -0.58, "conduction_offset_eV": -0.5, "work_of_separation_J_per_m2": 3.26, "shortest_distance_across_A": 2.66, "interface_dipole_eV": -1.06, "alignment": "a broken gap (type III), with the lower conduction edge in ThNiSn and the higher valence edge in ScAuSn"}, "standard_errors": {}, "definitions": {"valence_offset_eV": "The film's valence edge less the substrate's.", "conduction_offset_eV": "The film's conduction edge less the substrate's.", "work_of_separation_J_per_m2": "The energy to part the interface into two relaxed slabs, with the film still strained.", "shortest_distance_across_A": "The shortest distance between an atom of the substrate and one of the film.", "interface_dipole_eV": "How far joining raises the film's levels against the substrate's, from where a common vacuum level puts them."}, "search": ["the learned potential PET-MAD, with D3's dispersion, relaxed 32 placings, and has a work of separation of 3.18 J/m² for this one", "ScAuSn ends, before relaxing and in one cell of its face, in ScAuSn, ScAuSn at 2.3 Å", "ThNiSn ends, before relaxing and in one cell of its face, in ThNiSn, ThNiSn at 2.3 Å"], "other_endings": [], "bonding": "shortest distance across 2.66 Å (Ni–Sc, the film's atom first); contacts within 1.17 times their covalent radii and 0.7 Å of both atoms' shortest: Ni–Sc 3.4 per nm² at 2.66 Å, Ni–Sn 3.4 per nm² at 2.81 Å, Sn–Au 3.4 per nm² at 2.82 Å, Th–Au 3.4 per nm² at 2.99 Å, Sn–Sc 6.8 per nm² at 3.16 Å, Th–Sn 6.8 per nm² at 3.30 Å", "structure": {"cell_A": [[4.561, 0.0, 0.0], [0.0, 6.45, 0.0], [0.0, 0.0, 57.6]], "symbols": "Sc Au Sn Sc Au Sn Sc Au Sn Sc Au Sn Sc Au Sn Sc Au Sn Sc Au Sn Sc Au Sn Sc Au Sn Sc Au Sn Th Ni Sn Th Ni Sn Th Ni Sn Th Ni Sn Th Ni Sn Th Ni Sn Th Ni Sn Th Ni Sn Th Ni Sn Th Ni Sn", "substrate_atoms": 30, "positions_from_the_learned_potential_A": [[2.28, 3.28, 7.03], [4.56, 4.96, 6.98], [2.28, 0.13, 6.7], [0.0, 0.0, 9.2], [2.28, 1.58, 9.22], [4.56, 3.2, 9.21], [2.28, 3.22, 11.5], [0.0, 4.84, 11.5], [2.28, 0.0, 11.5], [4.56, 0.0, 13.78], [2.28, 1.61, 13.78], [0.0, 3.22, 13.78], [2.28, 3.22, 16.06], [4.56, 4.84, 16.06], [2.28, 0.0, 16.06], [0.0, 0.0, 18.34], [2.28, 1.61, 18.34], [4.56, 3.22, 18.34], [2.28, 3.22, 20.62], [0.0, 4.84, 20.62], [2.28, 0.0, 20.62], [0.0, 0.0, 22.9], [2.28, 1.61, 22.9], [0.0, 3.22, 22.9], [2.29, 3.23, 25.16], [4.56, 4.84, 25.17], [2.28, 6.43, 25.16], [0.0, 6.41, 27.53], [2.28, 1.59, 27.37], [0.0, 3.28, 27.47], [4.55, 6.44, 50.78], [2.28, 1.7, 50.62], [0.0, 3.2, 50.9], [2.28, 3.26, 48.52], [0.0, 4.94, 48.5], [2.28, 0.04, 48.48], [0.0, 0.07, 46.15], [2.29, 1.69, 46.15], [0.0, 3.3, 46.15], [2.28, 3.29, 43.81], [0.01, 4.92, 43.81], [2.29, 0.08, 43.81], [0.0, 0.07, 41.47], [2.29, 1.69, 41.47], [0.0, 3.3, 41.47], [2.28, 3.29, 39.12], [0.01, 4.92, 39.12], [2.29, 0.08, 39.12], [0.0, 0.07, 36.78], [2.29, 1.69, 36.78], [0.0, 3.3, 36.78], [2.28, 3.29, 34.44], [0.01, 4.92, 34.44], [2.29, 0.08, 34.43], [4.56, 0.07, 32.08], [2.29, 1.7, 32.08], [0.0, 3.3, 32.13], [2.28, 3.31, 29.85], [0.0, 4.92, 29.71], [2.28, 0.04, 29.74]], "relaxed_positions_A": [[2.28, 3.28, 7.03], [4.56, 4.96, 6.98], [2.28, 0.13, 6.7], [0.0, 0.0, 9.2], [2.28, 1.58, 9.22], [4.56, 3.2, 9.21], [2.28, 3.22, 11.5], [0.0, 4.84, 11.5], [2.28, 0.0, 11.5], [4.56, 0.0, 13.78], [2.28, 1.61, 13.78], [0.0, 3.22, 13.78], [2.28, 3.22, 16.06], [4.56, 4.84, 16.06], [2.28, 0.0, 16.06], [0.0, 0.0, 18.34], [2.28, 1.61, 18.34], [4.56, 3.22, 18.34], [2.28, 3.22, 20.62], [0.0, 4.84, 20.62], [2.28, 0.0, 20.62], [0.0, 0.0, 22.9], [2.28, 1.61, 22.9], [0.0, 3.22, 22.9], [2.28, 3.23, 25.17], [4.56, 4.85, 25.17], [2.28, 6.43, 25.16], [0.0, 6.41, 27.55], [2.28, 1.59, 27.39], [0.0, 3.28, 27.45], [4.55, 6.44, 50.79], [2.28, 1.7, 50.64], [-0.0, 3.19, 50.91], [2.28, 3.26, 48.54], [-0.0, 4.93, 48.51], [2.28, 0.03, 48.5], [0.0, 0.06, 46.17], [2.28, 1.68, 46.17], [0.0, 3.29, 46.17], [2.28, 3.29, 43.82], [0.0, 4.91, 43.82], [2.28, 0.07, 43.82], [0.0, 0.06, 41.48], [2.28, 1.68, 41.48], [0.0, 3.29, 41.48], [2.28, 3.29, 39.14], [0.0, 4.91, 39.14], [2.28, 0.07, 39.14], [0.0, 0.06, 36.79], [2.28, 1.68, 36.79], [0.0, 3.29, 36.79], [2.28, 3.29, 34.45], [0.0, 4.91, 34.45], [2.28, 0.07, 34.45], [4.56, 0.05, 32.09], [2.28, 1.69, 32.11], [0.0, 3.29, 32.13], [2.28, 3.31, 29.84], [0.0, 4.91, 29.74], [2.28, 0.03, 29.73]], "largest_force_eV_per_A": 0.061}, "notes_on_the_results": {"warnings": ["The slab of ScAuSn carries a field, by which its levels are put 0.13 eV higher at the interface than in its middle. The values are less sure for that.", "Alone, the slab of ThNiSn has states deep in its gap, as a face that isn't fully reconstructed does. Its bare levels, the dipole and the work may therefore be far from a real surface's, and so may the line-up where the crystals hardly bond.", "The gap is broken only by edges that were corrected afterwards, with no charge allowed to follow."]}, "run_times": ["structure search with the learned potential PET-MAD and D3 (60 atoms): 95 s on 16 vCPUs (AMD EPYC).", "r²SCAN+rVV10 potentials and edges of a bulk crystal in our DFT code, 2 runs (3 atoms): 4 to 6 s each on 16 vCPUs (AMD EPYC).", "HSE06 band edges of a bulk crystal in our DFT code, 2 runs (3 atoms): 10 to 14 s each on 16 vCPUs (AMD EPYC).", "r²SCAN+rVV10 relaxation of a slab in our DFT code, 3 runs (30 to 60 atoms): 56 to 145 s each on 16 vCPUs (AMD EPYC).", "r²SCAN+rVV10 single point of a slab in our DFT code, 3 runs (30 to 60 atoms): 29 to 101 s each on 16 vCPUs (AMD EPYC)."]}